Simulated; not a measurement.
{"material": "Pnma Sb₂S₃(100) on Pnma Ca₃AsN(100)", "family": "junctions of semiconductors and insulators", "design": {"substrate": "Ca3AsN", "film": "Sb2S3", "fit": 1}, "method": "One abrupt interface between two stoichiometric slabs in vacuum, at 0 K, with the film strained to the substrate. Indices are on the axes of each space group's standard setting. Each crystal was relaxed beforehand in r²SCAN+rVV10 in VASP. The learned potential PET-MAD ranked its faces and endings, and with D3 chose the arrangement, and but for magnetic metals and some other magnets set the film's thinning and inner displacements and each slab's far face, which DFT holds as they are. r²SCAN+rVV10 in our DFT code (PAW, 480 eV, dipole correction) relaxed up to 6 Å on each side of the interface, and the same atoms of each slab alone, for up to three pairs of endings. The values are those of the pair with the highest work of separation less the cost of its two cuts, which is the potential's less what the bare slabs gain in DFT. Band edges are those of the unstrained bulk crystals in HSE06, plus any spin–orbit shift from r²SCAN in VASP, lined up by the atoms' potentials in each slab's middle, and followed to the interface along any field there.", "check_against_measurements": {"summary": "The valence offsets were compared with published measurements on 103 pairs, whatever face was measured, and the conduction offsets on 40, many of them derived from measured gaps. They were 0.91 and 0.93 eV off (root mean square). Half of the valence offsets were within 0.38 eV, but 19 missed by over 1 eV, and the worst by 3.9 eV. Sorted afterwards, those with a face that is said to be made neutral by a partly filled plane, or with a warning of a field, did no better than predicting no change, and those with a gap of over 6 eV were about 1.2 eV off. The work and the dipole are unchecked. About a fifth of the library was added after this comparison: most of its magnets, ordered alloys and semimetals, every crystal of over 24 atoms, and those with Pr, Nd or a noble gas.", "properties": {"valence offset": {"bar": "missed, with a mean error in a change of 0.92 eV, against a bar of 0.35 and 1.76 for predicting no change", "least_change_taken_as_resolved": "0.95 eV"}, "conduction offset": {"bar": "missed, with a mean error in a change of 0.70 eV, against a bar of 0.35 and 1.42 for predicting no change", "least_change_taken_as_resolved": "0.95 eV"}}}, "warnings": ["Nothing tests how far the two crystals would react in time, or whether this interface could be grown. Other faces, endings or oxygen contents can give very different values."], "caution": "Some of these results are doubtful; see the notes after them.", "substrate": {"formula": "Ca3AsN", "space_group": "Pnma", "lattice_lengths_A": [6.69, 9.496, 6.699], "face": "(100)", "cells_in_the_ending": 1, "outer_planes_before_relaxing": "Ca, Ca at 0.4 Å, Ca₂As₂N₂ at 1.9 Å (the cut goes through a plane of Ca₂, and leaves it partly filled, with Ca)", "on_the_relaxed_bare_face": "each element's outermost atom lies at a depth of 0.0 Å for Ca, 1.1 Å for N and 1.4 Å for As", "hse06_gap_eV": 1.63, "r2scan_rvv10_gap_without_spin_orbit_coupling_eV": 1.2, "spin_orbit_coupling_included": true, "bare_ionisation_energy_eV": 2.24, "bare_electron_affinity_eV": 0.61}, "film": {"formula": "Sb2S3", "space_group": "Pnma", "lattice_lengths_A": [11.443, 3.839, 11.22], "face": "(100)", "cells_in_the_ending": 1, "outer_planes_before_relaxing": "S, SbS at 0.8 Å, SbS at 1.9 Å, SbS at 2.8 Å", "on_the_relaxed_bare_face": "each element's outermost atom lies at a depth of 0.0 Å for S and 0.7 Å for Sb", "note": "The lattice lengths are the unstrained crystal's, and the bare levels the strained film's.", "hse06_gap_eV": 1.78, "r2scan_rvv10_gap_without_spin_orbit_coupling_eV": 1.47, "spin_orbit_coupling_included": true, "bare_ionisation_energy_eV": 5.78, "bare_electron_affinity_eV": 4.0}, "fit": "3 cells of Sb₂S₃(100) on 2 of Ca₃AsN(100), with [01-1] along [01-1], in 127.2 Å² and 260 atoms; the film is strained by +0.9% and −2.4% in the plane and +0.6% along its normal", "values": {"valence_offset_eV": -1.1, "conduction_offset_eV": -0.94, "work_of_separation_J_per_m2": 1.01, "shortest_distance_across_A": 1.95, "interface_dipole_eV": 2.45, "alignment": "staggered (type II), with the lower conduction edge in Sb₂S₃ and the higher valence edge in Ca₃AsN"}, "standard_errors": {}, "definitions": {"valence_offset_eV": "The film's valence edge less the substrate's.", "conduction_offset_eV": "The film's conduction edge less the substrate's.", "work_of_separation_J_per_m2": "The energy to part the interface into two relaxed slabs, with the film still strained.", "shortest_distance_across_A": "The shortest distance between an atom of the substrate and one of the film.", "interface_dipole_eV": "How far joining raises the film's levels against the substrate's, from where a common vacuum level puts them."}, "search": ["the learned potential PET-MAD, with D3's dispersion, relaxed 48 placings of 2 pairs of endings, and has a work of separation of 1.14 J/m² for this one", "Ca₃AsN ends, before relaxing and in one cell of its face, in Ca, Ca at 0.4 Å, Ca₂As₂N₂ at 1.9 Å (the cut goes through a plane of Ca₂, and leaves it partly filled, with Ca)", "Sb₂S₃ ends, before relaxing and in one cell of its face, in S, SbS at 0.8 Å, SbS at 1.9 Å, SbS at 2.8 Å"], "other_endings": ["in the same DFT with Ca₃AsN ending in Ca₂, Ca₂As₂N₂ at 1.5 Å, Ca₂ at 2.9 Å, which ranks 0.28 J/m² behind: valence offset −1.54 eV, conduction offset −1.39 eV, dipole +2.02 eV and work of separation 0.66 J/m², with a bare ionisation energy of 2.23 eV for Ca₃AsN and Sb–As nearest across (its joined cell's furthest atom, of Sb, moved 1.61 Å; less sure, for charge in r²SCAN's own bands, a rearranged joined cell and the start of a reaction or of mixing)"], "bonding": "shortest distance across 1.95 Å (Sb–N, the film's atom first); contacts within 1.17 times their covalent radii and 0.7 Å of both atoms' shortest: Sb–N 0.8 per nm² at 1.95 Å, Sb–As 0.8 per nm² at 2.70 Å, S–Ca 8.6 per nm² at 2.73–3.21 Å, Sb–Ca 1.6 per nm² at 3.27–3.29 Å", "structure": {"cell_A": [[6.699, 9.496, 0.0], [-6.699, 9.496, 0.0], [0.0, 0.0, 60.48]], "symbols": "Ca Ca As Ca N N Ca As Ca Ca Ca Ca As Ca N N Ca As Ca Ca Ca Ca As Ca N N Ca As Ca Ca Ca Ca As Ca N N Ca As Ca Ca Ca Ca As Ca N N Ca As Ca Ca Ca Ca As Ca N N Ca As Ca Ca Ca Ca As Ca N N Ca As Ca Ca Ca Ca As Ca N N Ca As Ca Ca Ca Ca As Ca N N Ca As Ca Ca Ca Ca As Ca N N Ca As Ca Ca Ca Ca As Ca N N Ca As Ca Ca Ca Ca As Ca N N Ca As Ca Ca Ca Ca As Ca N N Ca As Ca Ca Ca Ca As Ca N N Ca As Ca Ca S Sb S S Sb Sb S S Sb S S Sb S S Sb Sb S S Sb S S Sb S S Sb Sb S S Sb S S Sb S S Sb Sb S S Sb S S Sb S S Sb Sb S S Sb S S Sb S S Sb Sb S S Sb S S Sb S S Sb Sb S S Sb S S Sb S S Sb Sb S S Sb S S Sb S S Sb Sb S S Sb S S Sb S S Sb Sb S S Sb S S Sb S S Sb Sb S S Sb S S Sb S S Sb Sb S S Sb S", "substrate_atoms": 140, "positions_from_the_learned_potential_A": [[-1.12, 9.5, 7.18], [1.18, 4.77, 7.27], [0.07, 11.82, 8.59], [3.47, 7.12, 8.4], [3.09, 4.74, 8.4], [-3.03, 9.48, 8.33], [-3.49, 11.83, 8.36], [0.0, 7.12, 8.62], [-1.52, 14.1, 9.78], [-1.71, 9.64, 10.19], [1.87, 4.86, 10.38], [1.65, 9.38, 9.99], [-3.35, 11.88, 11.69], [-0.2, 16.61, 11.73], [-0.04, 4.75, 11.77], [-6.69, 9.49, 11.79], [0.23, 2.37, 11.77], [3.33, 7.18, 11.8], [-1.87, 14.07, 13.22], [-1.87, 9.67, 13.22], [1.48, 4.92, 13.62], [1.48, 9.33, 13.62], [-0.01, 11.87, 15.0], [3.58, 7.12, 15.06], [3.35, 4.75, 15.09], [-3.35, 9.5, 15.09], [-3.58, 11.87, 15.12], [0.01, 7.12, 15.18], [-1.48, 14.07, 16.56], [-1.48, 9.67, 16.56], [1.87, 4.92, 16.96], [1.87, 9.33, 16.96], [-3.34, 11.87, 18.35], [-0.23, 16.62, 18.41], [0.0, 4.75, 18.43], [0.0, 0.0, 18.43], [0.23, 2.37, 18.46], [3.34, 7.12, 18.52], [-1.87, 14.07, 19.91], [-1.87, 9.67, 19.91], [1.48, 4.92, 20.31], [1.48, 9.33, 20.31], [-0.01, 11.87, 21.69], [3.58, 7.12, 21.75], [3.35, 4.75, 21.78], [-3.35, 9.5, 21.78], [-3.58, 11.87, 21.81], [0.01, 7.12, 21.87], [-1.48, 14.07, 23.25], [-1.48, 9.67, 23.25], [1.87, 4.92, 23.65], [1.87, 9.33, 23.65], [-3.33, 11.84, 25.0], [-0.19, 16.63, 25.1], [0.01, 4.72, 25.07], [-6.68, 9.51, 25.11], [0.24, 2.36, 25.11], [3.35, 7.15, 25.08], [-1.87, 14.19, 26.49], [-1.67, 9.67, 26.78], [1.41, 4.88, 27.05], [1.62, 9.41, 26.75], [0.0, 11.87, 28.11], [3.28, 7.02, 28.49], [-3.25, 14.24, 28.28], [-3.42, 9.53, 28.52], [-3.61, 12.01, 28.32], [-0.13, 7.18, 28.13], [-1.4, 14.08, 29.76], [1.22, 9.43, 29.8], [5.58, 9.5, 7.18], [1.18, 14.27, 7.27], [0.07, 2.32, 8.59], [-3.23, 7.12, 8.4], [3.09, 14.24, 8.4], [3.67, 9.48, 8.33], [3.21, 11.83, 8.36], [0.0, 16.61, 8.62], [-1.52, 4.61, 9.78], [4.99, 9.64, 10.19], [1.87, 14.36, 10.38], [-5.05, 9.38, 9.99], [3.35, 11.88, 11.69], [-0.2, 7.11, 11.73], [-0.04, 14.24, 11.77], [0.01, 9.49, 11.79], [0.23, 11.87, 11.77], [-3.37, 7.18, 11.8], [-1.87, 4.58, 13.22], [4.82, 9.67, 13.22], [1.48, 14.41, 13.62], [-5.22, 9.33, 13.62], [-0.01, 2.37, 15.0], [-3.12, 7.12, 15.06], [-3.35, 4.75, 15.09], [3.35, 9.5, 15.09], [3.12, 11.87, 15.12], [0.01, 16.62, 15.18], [-1.48, 4.58, 16.56], [5.22, 9.67, 16.56], [1.87, 14.41, 16.96], [-4.82, 9.33, 16.96], [3.36, 11.87, 18.35], [-0.23, 7.12, 18.41], [0.0, 14.24, 18.43], [0.0, 9.5, 18.43], [0.23, 11.87, 18.46], [-3.36, 7.12, 18.52], [-1.87, 4.58, 19.91], [4.82, 9.67, 19.91], [1.48, 14.41, 20.31], [-5.22, 9.33, 20.31], [-0.01, 2.37, 21.69], [-3.12, 7.12, 21.75], [-3.35, 4.75, 21.78], [3.35, 9.5, 21.78], [3.12, 11.87, 21.81], [0.01, 16.62, 21.87], [-1.48, 4.58, 23.25], [5.22, 9.67, 23.25], [1.87, 14.41, 23.65], [-4.82, 9.33, 23.65], [3.38, 11.81, 24.93], [-0.26, 7.12, 25.09], [0.04, 14.27, 25.06], [0.0, 9.51, 25.05], [0.21, 11.9, 25.1], [-3.39, 7.13, 25.2], [-1.89, 4.5, 26.53], [4.84, 9.61, 26.63], [1.42, 14.41, 27.13], [-5.34, 9.34, 27.09], [-0.14, 2.31, 28.3], [-3.13, 7.04, 28.32], [-3.14, 4.75, 28.47], [3.27, 9.48, 28.49], [3.0, 11.98, 28.71], [-0.28, 16.67, 28.26], [-1.27, 4.67, 29.78], [5.11, 9.5, 29.87], [0.38, 17.6, 53.3], [0.17, 15.09, 52.59], [-2.91, 8.16, 52.51], [-0.22, 12.43, 51.42], [-4.92, 9.11, 51.31], [-0.82, 9.64, 50.6], [0.91, 15.6, 50.33], [-3.03, 10.46, 49.54], [0.63, 13.04, 49.2], [0.32, 10.45, 48.52], [-5.25, 8.89, 47.51], [-2.73, 8.31, 46.87], [0.35, 15.22, 46.57], [-2.42, 10.89, 45.72], [0.24, 17.51, 45.45], [0.49, 10.6, 44.86], [-3.54, 7.73, 44.6], [0.39, 12.89, 43.75], [-3.22, 10.3, 43.45], [-0.71, 9.73, 42.79], [0.42, 17.64, 41.77], [0.14, 15.05, 41.12], [-2.95, 8.15, 40.83], [-0.17, 12.48, 39.96], [-5.08, 9.02, 39.71], [-0.86, 9.6, 39.1], [0.93, 15.63, 38.85], [-3.0, 10.47, 37.99], [0.63, 13.07, 37.68], [0.35, 10.48, 37.04], [-5.03, 8.93, 35.9], [-2.33, 8.46, 35.28], [0.5, 15.38, 35.06], [-2.29, 10.76, 34.27], [0.35, 17.63, 33.92], [1.18, 11.05, 33.11], [-3.33, 7.56, 33.13], [0.43, 13.21, 32.04], [-3.57, 9.62, 30.47], [-1.11, 9.6, 31.25], [2.61, 14.44, 53.3], [2.4, 11.93, 52.59], [-0.67, 4.99, 52.51], [2.01, 9.27, 51.42], [-2.69, 5.94, 51.31], [1.41, 6.47, 50.6], [3.14, 12.44, 50.33], [-0.79, 7.29, 49.54], [2.87, 9.88, 49.2], [2.55, 7.28, 48.52], [-3.01, 5.72, 47.51], [-0.5, 5.14, 46.87], [2.58, 12.05, 46.57], [-0.18, 7.72, 45.72], [2.47, 14.35, 45.45], [2.73, 7.43, 44.86], [-1.3, 4.56, 44.6], [2.63, 9.73, 43.75], [-0.99, 7.14, 43.45], [1.52, 6.57, 42.79], [2.65, 14.48, 41.77], [2.37, 11.88, 41.12], [-0.72, 4.99, 40.83], [2.06, 9.32, 39.96], [-2.84, 5.85, 39.71], [1.37, 6.44, 39.1], [3.17, 12.47, 38.85], [-0.76, 7.3, 37.99], [2.86, 9.9, 37.68], [2.58, 7.31, 37.04], [-2.89, 5.57, 36.06], [-0.49, 4.95, 35.5], [2.57, 11.99, 34.92], [-0.02, 7.69, 34.13], [2.89, 14.55, 33.84], [2.73, 7.02, 33.31], [-1.33, 4.41, 33.12], [2.99, 10.9, 31.43], [-0.95, 7.26, 31.91], [1.69, 6.95, 31.1], [4.84, 11.27, 53.3], [4.64, 8.76, 52.59], [-5.14, 11.32, 52.51], [4.24, 6.1, 51.42], [-0.46, 2.77, 51.31], [-3.06, 12.8, 50.6], [5.37, 9.27, 50.33], [1.44, 4.12, 49.54], [-1.6, 16.21, 49.2], [-1.91, 13.61, 48.52], [-0.78, 2.56, 47.51], [-4.96, 11.48, 46.87], [4.81, 8.89, 46.57], [2.05, 4.56, 45.72], [4.7, 11.18, 45.45], [-1.74, 13.76, 44.86], [0.93, 1.4, 44.6], [-1.84, 16.06, 43.75], [1.24, 3.97, 43.45], [-2.94, 12.9, 42.79], [4.89, 11.31, 41.77], [4.61, 8.72, 41.12], [-5.18, 11.32, 40.83], [4.29, 6.15, 39.96], [-0.61, 2.69, 39.71], [-3.1, 12.77, 39.1], [5.4, 9.3, 38.85], [1.47, 4.14, 37.99], [-1.6, 16.23, 37.68], [-1.89, 13.64, 37.04], [-0.8, 2.52, 36.12], [-4.39, 11.33, 35.37], [4.97, 8.83, 34.99], [2.22, 4.62, 33.87], [4.98, 11.24, 34.01], [-1.18, 14.0, 33.73], [0.98, 1.5, 33.08], [-1.75, 15.83, 32.13], [1.43, 3.56, 31.75], [-3.09, 12.15, 31.08]], "relaxed_positions_A": [[-1.12, 9.5, 7.18], [1.18, 4.77, 7.27], [0.07, 11.82, 8.59], [3.47, 7.12, 8.4], [3.09, 4.74, 8.4], [-3.03, 9.48, 8.33], [-3.49, 11.83, 8.36], [0.0, 7.12, 8.62], [-1.52, 14.1, 9.78], [-1.71, 9.64, 10.19], [1.87, 4.86, 10.38], [1.65, 9.38, 9.99], [-3.35, 11.88, 11.69], [-0.2, 16.61, 11.73], [-0.04, 4.75, 11.77], [-6.69, 9.49, 11.79], [0.23, 2.37, 11.77], [3.33, 7.18, 11.8], [-1.87, 14.07, 13.22], [-1.87, 9.67, 13.22], [1.48, 4.92, 13.62], [1.48, 9.33, 13.62], [-0.01, 11.87, 15.0], [3.58, 7.12, 15.06], [3.35, 4.75, 15.09], [-3.35, 9.5, 15.09], [-3.58, 11.87, 15.12], [0.01, 7.12, 15.18], [-1.48, 14.07, 16.56], [-1.48, 9.67, 16.56], [1.87, 4.92, 16.96], [1.87, 9.33, 16.96], [-3.34, 11.87, 18.35], [-0.23, 16.62, 18.41], [0.0, 4.75, 18.43], [0.0, 0.0, 18.43], [0.23, 2.37, 18.46], [3.34, 7.12, 18.52], [-1.87, 14.07, 19.91], [-1.87, 9.67, 19.91], [1.48, 4.92, 20.31], [1.48, 9.33, 20.31], [-0.01, 11.87, 21.69], [3.58, 7.12, 21.75], [3.35, 4.75, 21.78], [-3.35, 9.5, 21.78], [-3.58, 11.87, 21.81], [0.01, 7.12, 21.87], [-1.48, 14.07, 23.25], [-1.48, 9.67, 23.25], [1.87, 4.92, 23.65], [1.87, 9.33, 23.65], [-3.34, 11.85, 25.05], [-0.14, 16.63, 25.08], [0.0, 4.68, 25.14], [-6.69, 9.53, 25.18], [0.22, 2.35, 25.0], [3.31, 7.16, 25.13], [-1.9, 14.34, 26.51], [-1.66, 9.52, 26.74], [1.4, 4.77, 27.12], [1.61, 9.45, 26.76], [-0.03, 11.84, 28.12], [3.16, 7.01, 28.55], [-3.27, 14.21, 28.36], [-3.38, 9.5, 28.49], [-3.21, 11.93, 28.2], [-0.16, 7.12, 28.19], [-1.39, 14.12, 29.82], [1.22, 9.5, 29.82], [5.58, 9.5, 7.18], [1.18, 14.27, 7.27], [0.07, 2.32, 8.59], [-3.23, 7.12, 8.4], [3.09, 14.24, 8.4], [3.67, 9.48, 8.33], [3.21, 11.83, 8.36], [0.0, 16.61, 8.62], [-1.52, 4.61, 9.78], [4.99, 9.64, 10.19], [1.87, 14.36, 10.38], [-5.05, 9.38, 9.99], [3.35, 11.88, 11.69], [-0.2, 7.11, 11.73], [-0.04, 14.24, 11.77], [0.01, 9.49, 11.79], [0.23, 11.87, 11.77], [-3.37, 7.18, 11.8], [-1.87, 4.58, 13.22], [4.82, 9.67, 13.22], [1.48, 14.41, 13.62], [-5.22, 9.33, 13.62], [-0.01, 2.37, 15.0], [-3.12, 7.12, 15.06], [-3.35, 4.75, 15.09], [3.35, 9.5, 15.09], [3.12, 11.87, 15.12], [0.01, 16.62, 15.18], [-1.48, 4.58, 16.56], [5.22, 9.67, 16.56], [1.87, 14.41, 16.96], [-4.82, 9.33, 16.96], [3.36, 11.87, 18.35], [-0.23, 7.12, 18.41], [0.0, 14.24, 18.43], [0.0, 9.5, 18.43], [0.23, 11.87, 18.46], [-3.36, 7.12, 18.52], [-1.87, 4.58, 19.91], [4.82, 9.67, 19.91], [1.48, 14.41, 20.31], [-5.22, 9.33, 20.31], [-0.01, 2.37, 21.69], [-3.12, 7.12, 21.75], [-3.35, 4.75, 21.78], [3.35, 9.5, 21.78], [3.12, 11.87, 21.81], [0.01, 16.62, 21.87], [-1.48, 4.58, 23.25], [5.22, 9.67, 23.25], [1.87, 14.41, 23.65], [-4.82, 9.33, 23.65], [3.39, 11.8, 25.05], [-0.17, 7.09, 25.1], [0.02, 14.27, 25.09], [0.0, 9.48, 25.08], [0.14, 11.9, 25.13], [-3.4, 7.12, 25.22], [-1.94, 4.61, 26.51], [4.8, 9.45, 26.63], [1.36, 14.36, 27.11], [-5.33, 9.36, 27.11], [0.05, 2.3, 28.76], [-3.25, 7.02, 28.31], [-3.19, 4.73, 28.46], [3.27, 9.48, 28.53], [2.96, 11.96, 28.67], [-0.31, 16.66, 28.28], [-1.47, 4.75, 29.89], [5.03, 9.41, 30.0], [0.36, 17.65, 53.3], [0.16, 15.14, 52.59], [-2.92, 8.21, 52.51], [-0.24, 12.48, 51.42], [-4.94, 9.15, 51.31], [-0.84, 9.69, 50.6], [0.89, 15.65, 50.33], [-3.04, 10.5, 49.54], [0.62, 13.09, 49.2], [0.31, 10.5, 48.52], [-5.26, 8.94, 47.51], [-2.74, 8.36, 46.87], [0.34, 15.27, 46.57], [-2.43, 10.94, 45.72], [0.22, 17.56, 45.45], [0.48, 10.65, 44.86], [-3.55, 7.78, 44.6], [0.38, 12.94, 43.75], [-3.23, 10.35, 43.45], [-0.72, 9.78, 42.79], [0.41, 17.69, 41.77], [0.13, 15.1, 41.12], [-2.96, 8.2, 40.83], [-0.18, 12.53, 39.96], [-5.09, 9.07, 39.71], [-0.87, 9.65, 39.1], [0.92, 15.68, 38.85], [-3.01, 10.52, 37.99], [0.62, 13.12, 37.68], [0.34, 10.53, 37.04], [-5.08, 9.03, 35.84], [-2.48, 8.47, 35.27], [0.36, 15.4, 35.11], [-2.31, 10.78, 34.2], [0.31, 17.62, 33.91], [1.18, 11.06, 33.14], [-3.41, 7.58, 33.14], [0.36, 13.19, 32.1], [-3.53, 9.57, 30.44], [-1.08, 9.66, 31.28], [2.6, 14.49, 53.3], [2.39, 11.98, 52.59], [-0.69, 5.04, 52.51], [2.0, 9.32, 51.42], [-2.7, 5.99, 51.31], [1.4, 6.52, 50.6], [3.13, 12.49, 50.33], [-0.81, 7.34, 49.54], [2.86, 9.93, 49.2], [2.54, 7.33, 48.52], [-3.02, 5.77, 47.51], [-0.51, 5.19, 46.87], [2.57, 12.1, 46.57], [-0.19, 7.77, 45.72], [2.46, 14.4, 45.45], [2.71, 7.48, 44.86], [-1.32, 4.61, 44.6], [2.62, 9.78, 43.75], [-1.0, 7.19, 43.45], [1.51, 6.61, 42.79], [2.64, 14.53, 41.77], [2.36, 11.93, 41.12], [-0.73, 5.04, 40.83], [2.05, 9.37, 39.96], [-2.86, 5.9, 39.71], [1.36, 6.49, 39.1], [3.15, 12.52, 38.85], [-0.77, 7.35, 37.99], [2.85, 9.95, 37.68], [2.57, 7.36, 37.04], [-2.88, 5.65, 36.05], [-0.31, 5.04, 35.34], [2.58, 11.99, 34.98], [-0.06, 7.71, 34.13], [2.92, 14.59, 33.87], [2.6, 7.03, 33.46], [-1.37, 4.44, 33.08], [2.96, 10.98, 31.45], [-0.83, 7.32, 31.81], [1.65, 7.07, 31.16], [4.83, 11.32, 53.3], [4.62, 8.81, 52.59], [-5.15, 11.37, 52.51], [4.23, 6.15, 51.42], [-0.47, 2.82, 51.31], [-3.07, 12.85, 50.6], [5.36, 9.32, 50.33], [1.43, 4.17, 49.54], [-1.61, 16.26, 49.2], [-1.93, 13.66, 48.52], [-0.79, 2.61, 47.51], [-4.98, 11.53, 46.87], [4.8, 8.94, 46.57], [2.04, 4.61, 45.72], [4.69, 11.23, 45.45], [-1.75, 13.81, 44.86], [0.92, 1.45, 44.6], [-1.85, 16.11, 43.75], [1.23, 4.02, 43.45], [-2.95, 12.95, 42.79], [4.87, 11.36, 41.77], [4.59, 8.77, 41.12], [-5.2, 11.37, 40.83], [4.28, 6.2, 39.96], [-0.62, 2.74, 39.71], [-3.11, 12.82, 39.1], [5.39, 9.35, 38.85], [1.46, 4.19, 37.99], [-1.62, 16.28, 37.68], [-1.9, 13.69, 37.04], [-0.7, 2.59, 36.04], [-4.52, 11.43, 34.97], [4.93, 8.87, 35.02], [2.1, 4.69, 33.98], [4.95, 11.27, 34.0], [-1.29, 14.02, 33.74], [0.87, 1.46, 32.77], [-1.88, 15.82, 32.15], [1.31, 3.34, 30.91], [-3.1, 12.03, 30.99]], "largest_force_eV_per_A": 0.039}, "notes_on_the_results": {"warnings": ["Ca₃AsN's bare levels, and so the dipole, are those of its partly filled plane, and may be far from a real surface's. So may the line-up, where the crystals hardly bond.", "The joined cell has rearranged, moving an atom of Ca in Ca₃AsN by 3.6 Å and an atom of Sb in Sb₂S₃ by 1.7 Å, and another search could end elsewhere.", "The crystals have begun to react or mix, and the values include that. These atoms have lost at least half of their shortest bonds to their own crystal, and are bonded to the other: 1 Sb of Sb₂S₃ (from S to N) and 1 Sb of Sb₂S₃ (from S to As)."]}, "run_times": ["structure search with the learned potential PET-MAD and D3 (260 atoms): 1,029 s on 16 vCPUs (AMD EPYC).", "r²SCAN+rVV10 potentials and edges of a bulk crystal in our DFT code, 2 runs (20 atoms): 6 to 7 s each on 16 vCPUs (AMD EPYC).", "HSE06 band edges of a bulk crystal in our DFT code (20 atoms): 8 s on 60 vCPUs (AMD EPYC).", "HSE06 band edges of a bulk crystal in our DFT code (20 atoms): 18 s on 16 vCPUs (AMD EPYC).", "r²SCAN+rVV10 relaxation of a slab in our DFT code, 6 runs (120 to 260 atoms): 129 to 4,377 s each on 16 vCPUs (AMD EPYC, Intel Xeon).", "r²SCAN+rVV10 single point of a slab in our DFT code, 5 runs (120 to 260 atoms): 79 to 1,027 s each on 16 vCPUs (Intel Xeon)."]}